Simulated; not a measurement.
{"reaction": "SiCl4 + AlH(CH3)2 → SiHCl3 + Al(CH3)2Cl", "what": "Exchange of ligands in the gas: Cl on Si changes places with H on the Al of AlH(CH3)2.", "about": "One reaction of two uncharged molecules in the gas. The first is a precursor for atomic layer or chemical vapour deposition, a fragment of one or the product of its earlier exchanges, and the other a co-reactant, etchant, by-product or radical that it may meet. Such reactions run where doses overlap, and are only analogues of those on a surface. The reaction was listed by rule, so the same pair may react faster in another way, and its molecules may never have been made. Each is taken as a monomer, though some, such as BH3 and many of Al's, dimerise. Formulas show which atoms are joined, and no multiple bonds.", "method": {"program": "PySCF 2.15.1, in Gaussian basis sets with density fitting. Elements beyond Kr have scalar-relativistic core potentials, and lighter ones no relativity.", "search": "The learned potential OrbMol-v2 searched each molecule's shapes, conformers and spins. It sought the path from random guesses with the bonds half made, and by drawing the free molecules together, and followed each saddle down on both sides. Isomers of one complex are taken to interconvert freely.", "structures": "The lowest few forms of each molecule and the lowest path's saddles were relaxed in ωB97X-D3(BJ), in def2-TZVP with def2-SVP on C and H. So were that path's intermediates, and the reactants' complex and the deepest one where the potential binds them by over 34 kJ/mol, in one whole spin. That functional also gave the harmonic vibrations (by finite differences), the dipoles, the Mayer bond orders and the Hirshfeld charges, whose free atoms are spherical, spin-restricted Hartree–Fock ones.", "energies": "Single points on those structures in def2-TZVPD, with no counterpoise correction. ωB97M-V is the main method, and each molecule has the spin that is lowest in it. Open shells are unrestricted, and so is a singlet saddle, pair's complex or molecule with a partly filled d shell, where ωB97X-D3(BJ) finds that lower. Those states were tested for stability only in that functional, from which the others start. The d⁰ molecules of Cr, Ru and Os were tested too, unless a doubt says otherwise, but are taken as open shells only where all four functionals prefer that by 8 kJ/mol or more, since exact exchange favours it. Other singlet molecules are restricted and untested. r²SCAN has no exact exchange, and usually puts barriers too low. Spin–orbit coupling is left out, but for the levels of free O, OH and halogen atoms, which are from separate first-order PBE0 runs in our DFT code.", "CCSD(T)": "On restricted Hartree–Fock orbitals with a frozen core, in def2-TZVPP, plus MP2's change on going to def2-QZVPP. It isn't extrapolated to a complete basis. Transition metals' outer s and p shells, and the d shells of Ga to Br and In to I, are correlated in these valence bases with no counterpoise correction, which overbinds their saddles and complexes (by up to 26 kJ/mol, or 39%, in a few tests in MP2).", "thermal_terms": "Ideal gases at 1 bar, of rigid rotors with unscaled harmonic vibrations, each in one conformer. The entropy of modes under about 100 cm⁻¹ is damped by Grimme's formula. All the methods share these terms.", "rates": "Transition-state theory from the free reactants over each saddle, with Eckart's tunnelling. That is in series with their meeting, as hard spheres 5 Å across, and with the products' parting, by detailed balance with such a meeting (or for a single product, with its falling apart at kT/h). They're forward rates, in the limit of high pressure, with any complex in a steady state. An error of 10 kJ/mol changes one eightfold at 300 °C. The shared entropies' error can be tenfold too, and isn't in the spread."}, "known_errors": ["Against measurements on small molecules, ωB97M-V missed three of our five marks. Its reaction enthalpies are off by 7 kJ/mol on average (8%) in 27 cases with no transition metal, which passed, and by 20 (24%) in 14 with one, which missed. Its 16 rates of abstraction are off threefold on average, which passed. Its 12 other rates are off twentyfold, and their changes between like cases by 106%, which missed. The worst are its only two of transition metals: Ti(NMe2)4 with NH3 is ten million times too slow, for no known reason, and Fe(CO)4 with H2, which changes spin, 20,000 times too fast. Its 20 activation energies are off by 7 kJ/mol (42%), which missed. In that order CCSD(T), which lacks that Ti case, is off by 6%, 16%, elevenfold, eightfold and 21%. Four more cases have no calculated rate. Nearly all the rates are of silanes and germanes, and none is of Mo, W, Ru, Rh or Ir, nor of an exchange between centres, a silylation, an addition to an oxo or a transfer of O.", "In 47 random cases with a rate, most of them small, a separate search from other random starts gave one over ten times higher in 1 (2%), by 300,000 times, and over ten times lower in 2.", "DFT refines only the potential's lowest saddle for a stage, unless that fails. "], "molecules": {"SiCl4": {"spin": "singlet", "reacting_bonds": ["Si–Cl 2.02 Å, order 1.25"], "charges_e": ["Si +0.34"], "dipole_D": 0.01, "symmetry_number": 12}, "AlH(CH3)2": {"spin": "singlet", "reacting_bonds": ["Al–H 1.59 Å, order 0.94"], "charges_e": ["Al +0.55"], "dipole_D": 0.75, "symmetry_number": 2}, "SiHCl3": {"spin": "singlet", "reacting_bonds": ["Si–H 1.47 Å, order 0.94"], "charges_e": ["Si +0.35"], "dipole_D": 0.83, "symmetry_number": 3}, "Al(CH3)2Cl": {"spin": "singlet", "reacting_bonds": ["Al–Cl 2.11 Å, order 1.14"], "charges_e": ["Al +0.58"], "dipole_D": 2.18, "symmetry_number": 2}}, "reaction_enthalpy_at_298_K_kJ_mol": {"ωB97M-V": -84.3, "PW6B95-D3(BJ)": -86.1, "PBE0-D3(BJ)": -85.3, "r²SCAN-D4": -87.2, "CCSD(T)": -88.0, "range": "3.7 kJ/mol, 4% of their mean size", "signs": "agree"}, "of_which_zero_point_kJ_mol": 6.2, "reaction_entropy_at_298_K_J_mol_K": 15.0, "ωB97M-V_reaction_free_energy_at_1_bar_kJ_mol": {"100 °C": -89.9, "200 °C": -91.3, "300 °C": -92.6, "400 °C": -93.8}, "paths": [{"whole_spin": "singlet", "tries": 128, "path": "The lowest found. A lower one may exist.", "stages": [{"imaginary_mode_cm-1": "184i", "enthalpy_over_the_free_reactants_at_298_K_kJ_mol": {"ωB97M-V": -1.6, "PW6B95-D3(BJ)": -7.3, "PBE0-D3(BJ)": -8.8, "r²SCAN-D4": -4.0, "CCSD(T)": 3.7, "range": "12.5 kJ/mol, of values near zero", "signs": "differ"}, "of_which_zero_point_kJ_mol": 6.4, "entropy_at_298_K_J_mol_K": -166.1, "parting": ["Si–Cl 2.09 Å, order 1.00", "Al–H 1.61 Å, order 0.73"], "forming": ["Si–H 2.22 Å, order 0.19", "Al–Cl 2.49 Å, order 0.34"], "charge_on_the_first_reactants_atoms_e": 0.12, "structure_Å": "Cl 0.00 0.00 0.00; Si 1.56 0.91 -0.96; Cl 3.11 -0.33 -0.60; Cl 1.61 2.70 0.11; Cl 0.89 1.10 -2.86; Al 3.51 3.39 -1.34; C 4.98 3.50 -0.06; H 4.83 4.33 0.66; H 5.94 3.69 -0.57; H 5.09 2.57 0.52; C 2.75 4.90 -2.31; H 2.51 5.74 -1.65; H 3.45 5.28 -3.08; H 1.82 4.62 -2.84; H 3.24 1.94 -1.97"}, {"saddle_between": "an intermediate with both the old and the new bonds and the products' complex, by descents on the potential, whose saddle is like this one", "imaginary_mode_cm-1": "79i", "enthalpy_over_the_free_reactants_at_298_K_kJ_mol": {"ωB97M-V": -3.8, "PW6B95-D3(BJ)": -15.2, "PBE0-D3(BJ)": -17.6, "r²SCAN-D4": -15.1, "CCSD(T)": -0.9, "range": "16.7 kJ/mol, 159% of their mean size", "signs": "too near zero to tell"}, "of_which_zero_point_kJ_mol": 11.1, "entropy_at_298_K_J_mol_K": -166.4, "parting": ["Si–Cl 2.36 Å, order 0.63", "Al–H 1.74 Å, order 0.33"], "forming": ["Si–H 1.57 Å, order 0.61", "Al–Cl 2.25 Å, order 0.68"], "other_bonds_between_the_two": ["Si–Al 2.90 Å, order 0.16"], "charge_on_the_first_reactants_atoms_e": -0.08, "structure_Å": "Cl 0.00 0.00 0.00; Si 0.68 1.48 -1.27; Cl 1.53 0.23 -2.67; Cl 1.35 2.63 0.67; Cl -1.03 2.41 -1.88; Al 2.40 3.79 -0.95; C 4.28 3.33 -1.02; H 4.83 3.80 -0.18; H 4.75 3.67 -1.95; H 4.43 2.24 -0.94; C 1.47 5.45 -1.33; H 1.67 6.19 -0.54; H 1.81 5.90 -2.28; H 0.38 5.30 -1.39; H 1.61 2.57 -1.91"}], "lowest_complexes_found": [{"what": "an intermediate with both the old and the new bonds", "enthalpy_over_the_free_reactants_at_298_K_kJ_mol": {"ωB97M-V": -4.9, "PW6B95-D3(BJ)": -16.4, "PBE0-D3(BJ)": -19.2, "r²SCAN-D4": -15.6, "range": "14.3 kJ/mol, 102% of their mean size", "signs": "agree"}, "entropy_at_298_K_J_mol_K": -161.0, "parting": ["Si–Cl 2.21 Å, order 0.79", "Al–H 1.69 Å, order 0.41"], "forming": ["Si–H 1.63 Å, order 0.53", "Al–Cl 2.32 Å, order 0.56"], "other_bonds_between_the_two": ["Si–Al 2.87 Å, order 0.16"], "charge_on_the_first_reactants_atoms_e": -0.05}]}], "rates": {"°C": [100, 200, 300, 400], "log10_rate_constant_cm3_per_molecule_and_s": {"ωB97M-V": [-15.1, -15.1, -15.0, -14.9], "PW6B95-D3(BJ)": [-14.2, -14.3, -14.3, -14.3], "PBE0-D3(BJ)": [-13.9, -14.1, -14.2, -14.2], "r²SCAN-D4": [-14.6, -14.6, -14.6, -14.5], "CCSD(T)": [-15.7, -15.5, -15.4, -15.3], "range": [1.8, 1.4, 1.2, 1.1]}, "ωB97M-V_log10_chance_per_collision": [-5.7, -5.6, -5.6, -5.6], "ωB97M-V_limited_at_300_°C_by": "a saddle", "ωB97M-V_tunnelling_factor_at_the_highest_saddle": [0.9, 0.92, 0.93, 0.94]}, "doubts": ["Some of these results are doubtful; see the notes after them."], "notes_on_the_results": {"doubts": ["Its highest saddle lies below the free reactants in electronic energy, where transition-state theory overstates the rate. No barrier was sought on the way into the complex before it."]}, "run_times": ["search over shapes, conformers and spins, with the learned potential OrbMol-v2, 4 runs (5 to 10 atoms): 10 to 28 s each on 4 vCPUs (AMD EPYC, Intel Xeon).", "ωB97X-D3(BJ) relaxations and vibrations, and single points in four functionals, in PySCF, 2 runs (5 atoms): 83 to 105 s each on 8 vCPUs (AMD EPYC, Intel Xeon).", "ωB97X-D3(BJ) relaxations and vibrations, and single points in four functionals, in PySCF, 2 runs (10 atoms): 106 to 141 s each on 4 vCPUs (AMD EPYC).", "search for a reaction's path, with the learned potential OrbMol-v2, 2 runs (15 atoms): 281 to 377 s each on 16 vCPUs (AMD EPYC, Intel Xeon).", "ωB97X-D3(BJ) saddle search and vibrations, and single points in four functionals, in PySCF, 2 runs (15 atoms): 1,123 to 1,324 s each on 8 vCPUs (AMD EPYC).", "ωB97X-D3(BJ) relaxation of a complex, its vibrations, and single points in four functionals, in PySCF (15 atoms): 1,409 s on 8 vCPUs (AMD EPYC).", "CCSD(T) in a triple-zeta basis, and MP2 in that and a quadruple-zeta one, in PySCF, 2 runs (15 atoms): 1,610 to 1,857 s each on 32 vCPUs (AMD EPYC).", "CCSD(T) in a triple-zeta basis, and MP2 in that and a quadruple-zeta one, in PySCF, 2 runs (5 to 10 atoms): 164 to 167 s each on 8 vCPUs (AMD EPYC).", "CCSD(T) in a triple-zeta basis, and MP2 in that and a quadruple-zeta one, in PySCF, 2 runs (5 to 10 atoms): 143 to 158 s each on 4 vCPUs (AMD EPYC)."]}